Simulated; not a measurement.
{"formula": "Ca5BiP2", "space_group": "I4/mcm", "property": "band gap", "method": {"name": "HSE06, without phonons or spin–orbit coupling, but for the values that name the coupling", "program": "dft", "known_error": "We have no test on such magnets, and in our tests on 44 magnetic insulators of 3d metals HSE06 missed the measured gap by 0.7 eV on average."}, "notes": ["Whether the gap is direct is judged in the zone of the magnetic cell, which is twice as large as the crystal's primitive cell and folds its bands.", "That is with the moments along c, and is only an estimate, since a magnet's band edges may be other states in the two methods.", "The remaining notes are on the crystal's structure and ground state.", "r²SCAN+rVV10 can choose the wrong magnetic order, or give one to a crystal that really has none."], "caution": "The crystal's structure or ground state is in some doubt; see the notes after the results.", "values": {"band_gap_eV": 0.74, "gap_type": "indirect", "least_direct_gap_eV": 0.97, "band_gap_with_spin_orbit_eV": 0.74}, "structure": {"cell": {"a": 7.952, "c": 13.723}, "sites": [["Ca", "4c", 0, 0, 0], ["Ca", "16l", 0.1498, 0.6498, 0.1308], ["Bi", "4a", 0, 0, 0.25], ["P", "8h", 0.3416, 0.8416, 0]], "relaxed_in": "r²SCAN+rVV10", "starting_structure": "a guess, made by putting other elements into another crystal's structure, and relaxing or resizing it with learned potentials"}, "ground_state": {"method": "r²SCAN+rVV10", "program": "dft", "energy_above_hull_meV_per_atom": 0, "band_gap_eV": 0.63, "band_gap_with_spin_orbit_eV": 0.62, "magnetic_order": "antiferromagnetic"}, "notes_on_the_results": {"notes": ["Spin–orbit coupling doesn't change the gap in r²SCAN+rVV10 on this structure, and so is taken not to change HSE06's.", "The coupling changes the ground state's gap by at most a third, and on average narrows its direct gaps by under a third of the least one, so the bands are taken not to be inverted by it.", "The remaining notes are on the crystal's structure and ground state.", "Each spin is spread over several atoms or lies between them. The spin density's absolute value adds up to 0.90 μB per formula unit, and the moments within atomic spheres, without their signs, to 0.16. The state that counts as parallel spins has a net moment of 1.00 μB per formula unit.", "The ground state's band edges weren't searched for again with spin–orbit coupling, so its gap with that may be too wide."]}, "run_times": {"this_property": ["HSE06 single point with band energies (32 atoms, 8 k-points, bands at 7 k-points, spin-polarised): 3.1 min on 32 vCPUs (Intel Xeon)."]}}